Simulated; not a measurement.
{"formula": "Sc8PdIn3", "space_group": "P6_3mc", "property": "magnetic ground state among collinear orders", "method": {"name": "r²SCAN", "program": "dft", "known_error": "On metals with no moment on V to Ni or in an f shell in our tests, it told rightly whether a magnet has a net moment or is an antiferromagnet in 4 of 7, gave moments to 7 of 18 that have no magnetic order, and made weak magnets' moments several times too large. Its competing phases and elements may have used any of our builds. Put on one zero, their energies agreed within 0.13 meV per atom in nine of ten, but about one magnetic run in fifty ended in another state."}, "notes": ["The moments are spins alone, and a site's is that within a sphere whose radius is about 0.4 of its atom's shortest bond.", "A label such as Sc1 counts that element's sites, in the structure's order."], "caution": "Some of these results are doubtful; see the notes after them.", "structure": {"cell": {"a": 9.866, "c": 6.407}, "sites": [["Sc", "2a", 0, 0, 0], ["Sc", "2b", "1/3", "2/3", 0.1242], ["Sc", "6c", 0.1747, 0.8253, 0.7672], ["Sc", "6c", 0.4765, 0.5235, 0.4881], ["Pd", "2b", "1/3", "2/3", 0.7166], ["In", "6c", 0.1644, 0.8356, 0.2459]], "relaxed_in": "r²SCAN", "starting_structure": "a guess, made by putting other elements into another crystal's structure, and relaxing or resizing it with learned potentials"}, "values": {"magnetic_order": "antiferromagnetic", "kind_of_order_is_decided_in_this_method": true, "net_moment_μB_per_formula_unit": 0.0, "site_moments_μB": {"Sc1": [0.3, -0.3], "Sc3": [0.05, -0.05], "Sc4": [0.03, -0.03, 0.0]}, "list_of_orders": [{"order": "the ground state's order (spins opposed in none of the Sc1–Sc1 pairs at 3.20 Å and 2/3 at 9.87 Å)", "energy_meV_per_magnetic_atom": -4.2}, {"order": "parallel spins", "energy_meV_per_magnetic_atom": 0}, {"order": "spins opposed in half of the Sc1–Sc1 pairs at 3.20 Å and 2/3 at 9.87 Å", "energy_meV_per_magnetic_atom": 4.8}, {"order": "spins opposed in half of the Sc1–Sc1 pairs at 3.20 Å and none at 9.87 Å (0.2 μB on only half of the Sc)", "energy_meV_per_magnetic_atom": 6.6}]}, "ground_state": {"method": "r²SCAN", "program": "dft", "energy_above_hull_meV_per_atom": 3}, "notes_on_the_results": {"notes": ["By their coarse meshes of k-points, the list's energies can be several meV off.", "Spins are parallel out to 9.61 Å, and opposed in 2/3 of the Sc1–Sc1 pairs at 9.87 Å and in 2/3 at 10.37 Å. The spins form alternating (100) layers, 8.5 Å apart. DFT often gives a metal weak moments that the real one lacks, so this one's may not be real.", "This is the lowest state found from seven collinear starts. The list's distances and energies, per magnetic atom, are from rougher runs with fewer k-points, on the structure relaxed from parallel spins. With the full k-points, and relaxed only where that promised a gain, this state lies 4.5 meV per magnetic atom below parallel spins. Relaxing this order promised next to no gain, so its structure is the one to which the parallel start relaxed. The list leaves out the state without moments, which lies at +9.7. The atoms that count as magnetic here are 1/8 of the Sc."]}}